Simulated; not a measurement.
{"property": "local vibrational modes of a defect", "host": "Hf₀.₅Zr₀.₅O₂ in hafnia's polar orthorhombic form, with Hf and Zr in alternate (001) planes", "formula": "HfZrO4", "defect": "a vacancy of O paired with an interstitial H", "symbol": "v_O–H_i", "charge": "-3", "space_group_of_the_host": "Pc", "series": ["Local modes of an interstitial H paired with another defect, in Hf₀.₅Zr₀.₅O₂ in hafnia's polar orthorhombic form, with Hf and Zr in alternate (001) planes", "Local modes of v_O–H_i in Hf₀.₅Zr₀.₅O₂ in hafnia's polar orthorhombic form, with Hf and Zr in alternate (001) planes, by charge", "Local modes of v_O–H_i(-3) across hosts"], "method": "Every value is calculated by DFT, and not measured, in the plane-wave PAW program VASP 6.6.1, and is in the meta-GGA r²SCAN unless it's under another method's name. The cell has 144 sites, on the lattice of r²SCAN in our DFT code, with one mean-value k-point, a cutoff of 500 eV and the PAW files H_GW, Hf_sv_GW, O_GW_new and Zr_sv_GW. Its charge has a uniform background, and its forces no correction for that. Each run began with a rough one in PBEsol, from neutral atoms, whose mismatch in charge can set off a BRMIX warning there. The form and spin that it starts from were the lowest at this charge in HSE06, in a search of many sites, shapes and spins in our DFT code, on an earlier build, in which this charge is stable for some Fermi levels. That leaves out states whose carrier spreads into the host's bands. Such a search misses a lower form in about 4% of cases. r²SCAN relaxed that start, and moved the light atom (H#1) by ±0.02 Å along three axes. The other force constants began as the perfect supercell's in r²SCAN, with guessed springs for new bonds. Those that a local mode needs were then calculated, by further moves along it, until at least 95% of it lay along calculated moves. That analysis is by our own code. To compare methods, r²SCAN, the screened hybrid HSE06 and the GGAs PBEsol and RPBE were each set to relax the defect in a cell of 96 sites with one k-point, and to move it there along the highest of those modes, up to three (only the highest of a degenerate set), allowing for a small change in their shape. All keep that one lattice. Each method's own would change its values. There is no dispersion term, spin–orbit coupling, temperature or zero-point expansion of the lattice.", "lab_check": "For modes of H, r²SCAN passed a check against 43 measured lines, mostly stretches, in Si, Ge, III–V and II–VI compounds and oxides. Taking the anharmonic fundamental where one is given, it was 3.3% off on average and 12% at worst, and its changes between defects in one host were 15% off, with the right sign in all 61 that were over 3%. Ten of those stretches have only a harmonic value, which was 5% too high on average. With the same anharmonic shifts, HSE06 was about 4% off (mostly too high), PBEsol 6% (mostly too low) and RPBE 3%. Over both H and heavier atoms, 45 isotope shifts were 4.6% off. Most of the measured lines were read in abstracts, reviews and tables, and no mode in a gap of the host's bands was among them.", "known_error": "Most defects' modes in such crystals differ by under 3% between this cell and a smaller one. But among those for which the smaller was given up, as here, they differed by up to 15%, and no cell larger than this one was tried. Harder PAW files at 950 eV changed 115 defects' modes by 0.5% on average and 7% at most. Moving every atom changed three defects' by at most 0.2%. A mode near a band's edge can count as local in one cell and not in another, and one can be missed if it's weakly localised, above all in a gap, or if it lies mostly on a displaced neighbour. Under 1,000 cm⁻¹ HSE06's values, which come from its forces, are now and then rough. ", "definitions": "A local mode here lies outside the perfect crystal's phonon bands (over 1% above their top, or in a gap and 2.5% clear of them), and has at least 30% of its kinetic energy on the light atoms and their neighbours. The defect's other atoms may have modes of their own, which are given apart, and only where they were calculated and lie over 2% above the bands. The point group is that of the atoms within about 3 Å of the defect, to 0.05 Å. Modes that it makes degenerate are given as one, at their mean, since the cell's shape and its k-points can split them, and can lower the point group too. Wavenumbers are harmonic unless they're called anharmonic, and are for each element's commonest isotope. Whether a mode shows in infrared absorption or Raman scattering isn't calculated. A light atom's force constants and own wavenumbers are with every other atom held, along its three principal axes, and aren't lines of a spectrum. Its quartiles are those of the wavenumbers among which its kinetic energy along that axis is shared once all atoms move. Inside the host's bands these are rough, since they rest mostly on the perfect crystal's force constants, and are no sharp lines. A small v is a vacancy.", "notes": ["In the search this charge was not stable in r²SCAN, so it may not occur in equilibrium.", "A smaller cell, of 96 sites, was tried first and given up. A light atom's bond came out 0.6% off the search's.", "PBEsol has no value for a mode that may mix strongly with others in that method, or that it found unstable."], "structure_in_r²SCAN": {"shape": "One H lies between the sites, with 2 Zr at 1.97 to 2.12 Å and 1 Hf at 2.03 Å. A 3-fold site of O is empty, 0.43 Å from the H. Of the host's other atoms, these have drawn together: Zr–Zr from 3.76 to 3.08 Å and O–Zr from 3.45 to 2.69 Å.", "point_group": "C1", "atoms_Å": {"H#1": "0.000 0.000 0.000", "Zr#2": "-0.810 1.265 1.277", "Hf#3": "-0.678 -1.167 -1.523", "Zr#4": "1.403 -0.883 1.324", "O#5": "0.544 -2.347 -0.180", "O#6": "1.243 -0.422 3.505"}, "largest_force_left_eV/Å": 0.006}, "electrons_in_r²SCAN": {"net_spin_μB": 0, "least_gap_within_one_spin_at_the_k_point_eV": 0.76, "energies_of_other_net_spins_above_it_unrelaxed_with_96_sites_and_one_k_point_eV": {"2 μB": 0.69}}, "top_of_the_host's_phonon_bands_in_r²SCAN": "784 cm⁻¹, from the force constants of a perfect cell of 144 sites. Those lack the long-range field of the longest longitudinal optical waves, which may lie higher, or in a gap. Without that field a gap among the optical bands can also close, and a mode in it then isn't listed.", "local_modes": [{"r²SCAN_wavenumber_cm⁻¹": 1602, "degeneracy": 1, "lies": "104% above the host's phonon bands", "shares_of_its_kinetic_energy": {"H#1": 0.99}, "moves_for_a_longest_of_1": {"H#1": "0.30 -0.71 -0.63"}, "changes_of_bonds_with_those_moves": {"H#1–Zr#2": 1.0, "H#1–Hf#3": -0.78, "H#1–O#5": -0.82}, "isotopes_in_r²SCAN": [{"change": "D in place of H at H#1", "wavenumber_cm⁻¹": 1138, "shift_cm⁻¹": -464.0, "ratio_of_H's_to_D's": 1.408}], "by_method_with_96_sites_and_one_k_point_cm⁻¹": {"r²SCAN": 1584, "HSE06": 1590, "PBEsol": 1539, "RPBE": 1590}, "methods'_range_as_%_of_their_mean": 3.2}, {"r²SCAN_wavenumber_cm⁻¹": 1135, "degeneracy": 1, "lies": "45% above the host's phonon bands", "shares_of_its_kinetic_energy": {"H#1": 0.98}, "moves_for_a_longest_of_1": {"H#1": "-0.72 0.27 -0.64"}, "changes_of_bonds_with_those_moves": {"H#1–Hf#3": -0.57, "H#1–Zr#4": 0.99, "H#1–O#5": 0.39}, "isotopes_in_r²SCAN": [{"change": "D in place of H at H#1", "wavenumber_cm⁻¹": 813, "shift_cm⁻¹": -322.0, "ratio_of_H's_to_D's": 1.396}], "by_method_with_96_sites_and_one_k_point_cm⁻¹": {"r²SCAN": 1153, "HSE06": 1161, "PBEsol": 1128, "RPBE": 1173}, "methods'_range_as_%_of_their_mean": 3.9}, {"r²SCAN_wavenumber_cm⁻¹": 792, "degeneracy": 1, "lies": "1% above the host's phonon bands, but so near them that the longest longitudinal optical waves, which the cell lacks, may reach it", "shares_of_its_kinetic_energy": {"H#1": 0.87}, "moves_for_a_longest_of_1": {"H#1": "0.62 0.65 -0.44"}, "changes_of_bonds_with_those_moves": {"H#1–Zr#2": 0.13, "H#1–Hf#3": 0.26, "H#1–Zr#4": 0.13, "H#1–O#5": 0.48}, "isotopes_in_r²SCAN": [{"change": "D in place of H at H#1", "no_value": "It then mixes with other modes, or no longer counts as local."}], "by_method_with_96_sites_and_one_k_point_cm⁻¹": {"r²SCAN": 796, "HSE06": 806, "RPBE": 755}, "methods'_range_as_%_of_their_mean": 6.4}], "light_atoms_in_r²SCAN": [{"atom": "H#1", "neighbours_Å": {"Zr#2": 1.972, "Hf#3": 2.035, "Zr#4": 2.122, "O#5": 2.416}, "principal_axes": [{"axis": "-0.30 0.71 0.63", "force_constant_eV/Å²": 9.44, "own_wavenumber_cm⁻¹": 1596, "quartiles_cm⁻¹": [1600, 1600, 1600]}, {"axis": "-0.72 0.27 -0.64", "force_constant_eV/Å²": 4.71, "own_wavenumber_cm⁻¹": 1127, "quartiles_cm⁻¹": [1130, 1130, 1130]}, {"axis": "0.63 0.65 -0.43", "force_constant_eV/Å²": 2.2, "own_wavenumber_cm⁻¹": 771, "quartiles_cm⁻¹": [790, 790, 790]}], "harmonic_zero_point_energy_saved_by_D_meV": 63}], "bonds_by_method_with_96_sites_and_one_k_point_Å": {"H#1–Zr#2": {"r²SCAN": 1.976, "HSE06": 1.976, "PBEsol": 1.98, "RPBE": 1.966}}, "host_crystal": {"primitive_cell_Å": ["0.0000 5.0511 0.0000", "-0.0077 0.0000 5.0781", "5.2654 0.0000 -0.0080"], "supercell_matrices": {"144 sites": [[-2, 1, -1], [1, -2, -1], [-1, -2, 1]], "96 sites": [[0, 0, 2], [1, 2, 0], [-2, 0, 1]]}}, "run_times": ["r²SCAN relaxation, force constants and local modes, in VASP, in the small cell (96 atoms): 2,387 s on 16 vCPUs (AMD EPYC).", "r²SCAN relaxation, force constants and local modes, in VASP, in the main cell (144 atoms): 4,445 s on 16 vCPUs (AMD EPYC).", "r²SCAN relaxation and displacements, in VASP, in the small cell (96 atoms): 3,184 s on 16 vCPUs (Intel Xeon).", "HSE06 relaxation and displacements, in VASP, in the small cell (96 atoms): 7,567 s on 32 vCPUs (AMD EPYC).", "PBEsol relaxation and displacements, in VASP, in the small cell (96 atoms): 1,807 s on 16 vCPUs (Intel Xeon).", "RPBE relaxation and displacements, in VASP, in the small cell (96 atoms): 1,275 s on 16 vCPUs (AMD EPYC).", "r²SCAN single point at another spin, in VASP, in the small cell (96 atoms): 260 s on 16 vCPUs (AMD EPYC)."]}